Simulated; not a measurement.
{"formula": "BaLa2MnSe5", "space_group": "I4/mcm", "property": "effective masses", "method": {"name": "r²SCAN+rVV10 without spin–orbit coupling or phonons, as the bare bands' conductivity masses, averaged over each edge's carriers at 300 K", "program": "The DFT code and BoltzTraP2 26.3.1", "known_error": "We have no test on magnets, whose masses depend strongly on the functional."}, "notes": ["A carrier's mass is the harmonic mean over directions.", "The distance to the next band is the least at one k-point, among the states within 0.1 eV of the edge.", "The moments are held in their order, which a real crystal may have lost at 300 K. Another order, even of nearly the same energy, can halve or double a heavy mass.", "Coordinates of k are in the reciprocal axes of the conventional cell.", "The remaining notes are on the crystal's structure and ground state.", "Without a U, the gap in r²SCAN+rVV10 of a compound with moments on an open d shell can be several times too narrow.", "r²SCAN+rVV10 can choose the wrong magnetic order, or give one to a crystal that really has none."], "values": {"electron_mass_mₑ": 0.55, "electron_masses_by_direction_mₑ": {"in the ab plane": 0.45, "along c": 1.0}, "electron_density_of_states_mass_mₑ": 0.56, "effective_density_of_conduction_states_at_300_K_per_cm3": 1e+19, "conduction_bottom_at": "zone-boundary point k = (0, 0, 1)", "distance_to_the_next_conduction_band_of_its_spin_eV": 0.4, "hole_mass_mₑ": 1.6, "hole_masses_by_direction_mₑ": {"in the ab plane": 1.8, "along c": 1.4}, "hole_density_of_states_mass_mₑ": 3.5, "effective_density_of_valence_states_at_300_K_per_cm3": 1.7e+20, "valence_top_at": "zone-boundary point k = (0, 0, 1)", "distance_to_the_next_valence_band_of_its_spin_eV": 0.0}, "structure": {"cell": {"a": 8.274, "c": 14.383}, "sites": [["Ba", "4a", 0, 0, 0.25], ["La", "8h", 0.1591, 0.6591, 0], ["Mn", "4b", 0, 0.5, 0.25], ["Se", "4c", 0, 0, 0], ["Se", "16l", 0.1545, 0.6545, 0.3642]], "relaxed_in": "r²SCAN+rVV10", "starting_structure": "a guess, made by putting other elements into another crystal's structure, and relaxing or resizing it with learned potentials"}, "ground_state": {"method": "r²SCAN+rVV10", "program": "dft", "energy_above_hull_meV_per_atom": 0, "magnetic_order": "antiferromagnetic"}, "run_times": {"this_property": ["r²SCAN+rVV10 single point with band energies, 6 runs (18 atoms, 75 k-points, spin-polarised): from 42 s (bands at 35 k-points) to 5.1 min (bands at 248 k-points) on 16 vCPUs (AMD EPYC), summing to 16 min.", "BoltzTraP2, band interpolation and Boltzmann transport (18 atoms, 12 bands, 385 irreducible k-points): 12 s on 4 vCPUs (AMD EPYC).", "Together these used 4.3 vCPU-hours."]}}